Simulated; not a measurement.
{"formula": "Ni8In2P", "space_group": "P4/mmm", "property": "Bader charges", "method": {"name": "r²SCAN, with Bader's analysis of the density", "program": "our DFT code", "known_error": "In our tests on over 100 crystals, our DFT code's and VASP's mean charges of an element differed by 0.01 e in the median, and by about 0.3 e at most, in perchlorates, where our DFT code's match a calculation with all the electrons."}, "notes": ["Sites are numbered by element in the order of the structure's list, and are given only where an element's atoms differ by 0.05 e or more.", "A Bader charge is not an oxidation state: in a salt it's usually smaller, and in an alloy it also counts how the atoms share the space.", "Our own script averages the atoms' charges, and gives any maximum of the density on a bond between two like atoms of a non-metal or metalloid to those atoms.", "Electrons between the atoms, as in an electride, count as an atom's unless the density has a maximum there."], "caution": "The crystal's structure or ground state is in some doubt; see the notes after the results.", "structure": {"cell": {"a": 3.662, "c": 10.097}, "sites": [["Ni", "2e", 0, 0.5, 0.5], ["Ni", "2g", 0, 0, 0.3181], ["Ni", "4i", 0, 0.5, 0.1252], ["In", "2h", 0.5, 0.5, 0.3133], ["P", "1a", 0, 0, 0]], "relaxed_in": "r²SCAN", "starting_structure": "a guess, made by putting other elements into a structure that a learned potential had relaxed, and scaling its cell"}, "values": {"mean_charges_e": {"Ni": -0.09, "In": 0.53, "P": -0.35}, "charges_of_unlike_sites_e": {"Ni1": -0.17, "Ni2": -0.18, "Ni3": 0.0}, "mean_basin_volumes_Å3": {"Ni": 11.8, "In": 14.2, "P": 12.7}}, "ground_state": {"method": "r²SCAN", "program": "our DFT code", "energy_above_hull_meV_per_atom": 31, "magnetic_order": "ferromagnetic", "kind_of_order_is_decided_in_this_method": false}, "notes_on_the_results": {"notes": ["The remaining notes are on the crystal's structure and ground state.", "The magnetic order is undecided, since the lowest states are too close to rank with confidence. DFT often gives a metal weak moments that the real one lacks, so this one's may not be real."]}, "run_times": {"this_property": ["Our DFT code, r²SCAN single point with Bader charges (11 atoms, 784 k-points, spin-polarised): 36 s on 16 vCPUs (AMD EPYC)."]}}